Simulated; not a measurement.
{"formula": "AcPO4", "space_group": "P2_1/c", "property": "orbital make-up of the electronic states", "method": {"name": "r²SCAN, with Löwdin's projections of the states", "program": "our DFT code", "known_error": "In our tests on 61 crystals, our DFT code and VASP agreed within 0.05 eV on a centre and 1 point on a share nine times in ten, but another choice of orbitals often changes a share by 10 to 60% of itself, and typically moves a centre by 0.1 eV, or by 0.3 for an early metal's d and 0.7 for a metal's p."}, "notes": ["Our DFT code projects the states on free atoms' orbitals, made orthogonal by Löwdin's method, and our own script averages over energy, so counts and shares are approximate.", "A shell's centre is the mean energy of the middle 80% of its filled states, over all its element's atoms, and its marks are the means around their 10% and 90% points. Its count includes its share of the bonds, so a formally empty shell has one too.", "What a shell has below the lowest energy that is counted, as in the 2s bands of N, O and F, is left out, so its count can be short.", "Energies are from the valence-band top, and states are counted down to −12 eV. A shell may have gaps between its marks, so its centre is a mean and needn't be a level. Weight in a distant band can pull a mark far out, and the centre too.", "The shares of the highest filled and the lowest empty state are means over any states that are degenerate with them. Those within 0.3 eV can differ, since a flatter band nearby can outweigh that state.", "The d shell of Ac is wide enough to take in part of the neighbours' states, so its weight in the filled states can be too high.", "The f shell of Ac is empty in the free atom, so its count is mixed in from other states, and its weight in the filled states depends much on the projection.", "The values leave out spin–orbit coupling.", "The remaining notes are on the crystal's structure and ground state.", "The gap in r²SCAN is typically 20 to 30% too narrow, by our tests."], "caution": "Some of these results are doubtful; see the notes after them.", "structure": {"cell": {"a": 6.679, "b": 7.272, "c": 8.539, "beta": 126.91}, "sites": [["Ac", "4e", 0.1813, 0.1629, 0.2819], ["P", "4e", 0.3043, 0.666, 0.1935], ["O", "4e", 0.1157, 0.6717, 0.6205], ["O", "4e", 0.2006, 0.5121, 0.2498], ["O", "4e", 0.3195, 0.6122, 0.026], ["O", "4e", 0.428, 0.2191, 0.1346]], "relaxed_in": "r²SCAN", "starting_structure": "a guess, made by putting other elements into another crystal's structure, and relaxing or resizing it with learned potentials"}, "values": {"filled_shells": {"Ac 6d": {"electrons_per_atom": 1.0, "centre_eV": -3.09, "lower_mark_eV": -5.8, "upper_mark_eV": -0.8}, "Ac 5f": {"electrons_per_atom": 0.4, "centre_eV": -2.48, "lower_mark_eV": -5.5, "upper_mark_eV": -0.5}, "P 3p": {"electrons_per_atom": 1.0, "centre_eV": -4.7, "lower_mark_eV": -5.2, "upper_mark_eV": -3.4}, "O 2p": {"electrons_per_atom": 4.9, "centre_eV": -2.35, "lower_mark_eV": -5.5, "upper_mark_eV": -0.4}}, "shares_within_0.3_eV_of_the_valence_band_top_percent": {"O 2p": 96, "Ac 5f": 1, "Ac 6d": 1, "the rest": 2}, "shares_within_0.3_eV_of_the_conduction_band_bottom_percent": {"Ac 6d": 2, "O 2p": 2, "Ac 5f": 1, "the rest": 94}, "shares_of_the_highest_filled_state_percent": {"O 2p": 97, "Ac 5f": 1, "the rest": 2}, "shares_of_the_lowest_empty_state_percent": {"Ac 6d": 2, "Ac 5f": 1, "O 2p": 1, "the rest": 96}}, "ground_state": {"method": "r²SCAN", "program": "our DFT code", "energy_above_hull_meV_per_atom": 0, "magnetic_order": "none"}, "notes_on_the_results": {"notes": ["The rest of the states lies in shells that aren't named, such as most elements' outer s, or in no orbital, as between the atoms. At the conduction-band bottom it is so large that the named shells are a poor description. Most metals' empty p shells aren't projected on, so their neighbours' counts and shares take in part of that weight.", "The remaining notes are on the crystal's structure and ground state.", "Learned potentials relaxed some other structures of this formula and put them higher, and DFT didn't calculate them, so one may still be lower."]}, "run_times": {"this_property": ["Our DFT code, r²SCAN single point with density of states (24 atoms, 4×4×4 k-mesh, 576-point k-mesh for the density of states): 35 s on 16 vCPUs (AMD EPYC)."]}}